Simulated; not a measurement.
{"formula": "K4Ru2OF10", "space_group": "I4/mmm", "property": "Bader charges", "method": {"name": "r²SCAN, with Bader's analysis of the density", "program": "our DFT code", "known_error": "In our tests on over 100 crystals, our DFT code's and VASP's mean charges of an element differed by 0.01 e in the median, and by about 0.3 e at most, in perchlorates, where our DFT code's match a calculation with all the electrons."}, "notes": ["Sites are numbered by element in the order of the structure's list, and are given only where an element's atoms differ by 0.05 e or more.", "A Bader charge is not an oxidation state: in a salt it's usually smaller, and in an alloy it also counts how the atoms share the space.", "Our own script averages the atoms' charges, and gives any maximum of the density on a bond between two like atoms of a non-metal or metalloid to those atoms."], "structure": {"cell": {"a": 6.034, "c": 15.235}, "sites": [["K", "4c", 0, 0.5, 0], ["K", "4d", 0, 0.5, 0.25], ["Ru", "4e", 0, 0, 0.1156], ["O", "2a", 0, 0, 0], ["F", "4e", 0, 0, 0.24], ["F", "16m", 0.2309, 0.2309, 0.1205]], "relaxed_in": "r²SCAN", "starting_structure": "a guess, made by putting other elements into another crystal's structure, and relaxing or resizing it with learned potentials"}, "values": {"mean_charges_e": {"K": 0.91, "Ru": 2.04, "O": -0.83, "F": -0.69}, "charges_of_unlike_sites_e": {"F1": -0.65, "F2": -0.7}, "mean_basin_volumes_Å3": {"K": 19.2, "Ru": 10.3, "O": 11.2, "F": 15.6}}, "ground_state": {"method": "r²SCAN", "program": "our DFT code", "energy_above_hull_meV_per_atom": 21, "magnetic_order": "none"}, "notes_on_the_results": {"notes": ["The basins leave out 4% of the cell, where the density is under 0.001 electrons per bohr³.", "The remaining notes are on the crystal's structure and ground state.", "At its size, the gap in r²SCAN is typically 20 to 40% too narrow, by our tests, and can be under half the real one."]}, "run_times": {"this_property": ["Our DFT code, r²SCAN single point with Bader charges (17 atoms, 147 k-points): 40 s on 4 vCPUs (Intel Xeon)."]}}